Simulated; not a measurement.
{"formula": "Sr2Pt8Ge", "space_group": "Amm2", "property": "orbital make-up of the electronic states", "method": {"name": "r²SCAN, with Löwdin's projections of the states", "program": "our DFT code", "known_error": "In our tests on 61 crystals, our DFT code and VASP agreed within 0.05 eV on a centre and 1 point on a share nine times in ten, but another choice of orbitals often changes a share by 10 to 60% of itself, and typically moves a centre by 0.1 eV, or by 0.3 for an early metal's d and 0.7 for a metal's p."}, "notes": ["Our DFT code projects the states on free atoms' orbitals, made orthogonal by Löwdin's method, and our own script averages over energy, so counts and shares are approximate.", "A shell's centre is the mean energy of the middle 80% of its filled states, over all its element's atoms, and its marks are the means around their 10% and 90% points. Its count includes its share of the bonds, so a formally empty shell has one too.", "Energies are from the Fermi level, and states are counted down to −12 eV, or −17 for Ge 4s and Ge 4p. A shell may have gaps between its marks, so its centre is a mean and needn't be a level. Weight in a distant band can pull a mark far out, and the centre too.", "Densities of states are of both spins, and are converged to about 5%, except beside narrow peaks and in dips. Those at the Fermi level are averaged over about 0.1 eV, so beside a steep edge they take in its tail.", "The rest of the states lies in shells that aren't named, such as most elements' outer s, or in no orbital, as between the atoms. Most metals' empty p shells aren't projected on, so their neighbours' counts and shares take in part of that weight.", "The empty d shell of Sr is projected on for the shares, and not for the counts.", "The d shell of Sr is wide enough to take in part of the neighbours' states, so its weight at the Fermi level can be too high.", "These states are calculated without spin–orbit coupling, which would split Pt 5d."], "structure": {"cell": {"a": 4.245, "b": 17.885, "c": 5.524}, "sites": [["Sr", "4d", 0, 0.1217, 0], ["Pt", "2a", 0, 0, 0.4974], ["Pt", "2b", 0.5, 0, 0.1614], ["Pt", "4d", 0, 0.2017, 0.4979], ["Pt", "4e", 0.5, 0.1131, 0.4968], ["Pt", "4e", 0.5, 0.2496, 0.7469], ["Ge", "2b", 0.5, 0, 0.7379]], "relaxed_in": "r²SCAN", "starting_structure": "a guess, made by putting other elements into another crystal's structure, and relaxing or resizing it with learned potentials"}, "values": {"filled_shells": {"Pt 5d": {"electrons_per_atom": 9.1, "centre_eV": -3.02, "lower_mark_eV": -5.3, "upper_mark_eV": -1.0}, "Ge 4s": {"electrons_per_atom": 1.4, "centre_eV": -9.5, "lower_mark_eV": -10.7, "upper_mark_eV": -3.7}, "Ge 4p": {"electrons_per_atom": 2.9, "centre_eV": -4.02, "lower_mark_eV": -6.4, "upper_mark_eV": -0.9}}, "states_at_the_fermi_level_per_eV_per_atom": 0.48, "mean_states_per_eV_per_atom_in_ranges_from_the_fermi_level": {"−1.5 to 0 eV": 1.01, "−0.3 to 0 eV": 0.56, "0 to 0.3 eV": 0.43, "0 to 1.5 eV": 0.36}, "shares_at_the_fermi_level_percent": {"Pt 5d": 73, "Ge 4p": 5, "Sr 4d": 5, "Ge 4s": 1, "the rest": 16}, "states_at_the_fermi_level_per_eV_per_atom_of_its_element": {"Sr 4d": 0.13, "Pt 5d": 0.49, "Ge 4s": 0.033, "Ge 4p": 0.27}}, "ground_state": {"method": "r²SCAN", "program": "our DFT code", "energy_above_hull_meV_per_atom": 0, "magnetic_order": "none"}, "notes_on_the_results": {"notes": ["Within 1.5 eV of the Fermi level the density of states, per eV and atom and averaged over about 0.1 eV, is highest (1.75) at the lower end of that range. Within 1.5 eV of the Fermi level it is lowest (0.28) at +0.90 eV."]}, "run_times": {"this_property": ["Our DFT code, r²SCAN single point with density of states, 2 runs (11 atoms, 441 k-points, 2,704-point k-mesh for the density of states): 1.7 to 2.0 min each on 16 vCPUs (AMD EPYC).", "Of these, the runs added for the analysis of the shells (methods run: r²SCAN) used 33 vCPU-minutes.", "Of these, the runs added for the analysis of the Fermi level (methods run: r²SCAN) used 27 vCPU-minutes.", "A calculation may also rest on runs that weren't added for it."]}}